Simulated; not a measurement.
{"material": "Ibam SiS₂(100) on R-3m AgScO₂(0001)", "family": "junctions of semiconductors and insulators", "design": {"substrate": "AgScO2", "film": "SiS2", "fit": 1}, "method": "One abrupt interface between two stoichiometric slabs in vacuum, at 0 K, with the film strained to the substrate. Indices are on the axes of each space group's standard setting. Each crystal was relaxed beforehand in r²SCAN+rVV10 in VASP. The learned potential PET-MAD ranked its faces and endings, and with D3 chose the arrangement, and but for magnetic metals and some other magnets set the film's thinning and inner displacements and each slab's far face, which DFT holds as they are. r²SCAN+rVV10 in our DFT code (PAW, 480 eV, dipole correction) relaxed up to 6 Å on each side of the interface, and the same atoms of each slab alone, for up to three pairs of endings. The values are those of the pair with the highest work of separation less the cost of its two cuts, which is the potential's less what the bare slabs gain in DFT. Band edges are those of the unstrained bulk crystals in HSE06, plus any spin–orbit shift from r²SCAN in VASP, lined up by the atoms' potentials in each slab's middle, and followed to the interface along any field there.", "check_against_measurements": {"summary": "The valence offsets were compared with published measurements on 103 pairs, whatever face was measured, and the conduction offsets on 40, many of them derived from measured gaps. They were 0.91 and 0.93 eV off (root mean square). Half of the valence offsets were within 0.38 eV, but 19 missed by over 1 eV, and the worst by 3.9 eV. Sorted afterwards, those with a face that is said to be made neutral by a partly filled plane, or with a warning of a field, did no better than predicting no change, and those with a gap of over 6 eV were about 1.2 eV off. The work and the dipole are unchecked. About a fifth of the library was added after this comparison: most of its magnets, ordered alloys and semimetals, every crystal of over 24 atoms, and those with Pr, Nd or a noble gas.", "properties": {"valence offset": {"bar": "missed, with a mean error in a change of 0.92 eV, against a bar of 0.35 and 1.76 for predicting no change", "least_change_taken_as_resolved": "0.95 eV"}, "conduction offset": {"bar": "missed, with a mean error in a change of 0.70 eV, against a bar of 0.35 and 1.42 for predicting no change", "least_change_taken_as_resolved": "0.95 eV"}}}, "known_limit": "Our DFT code often warns that a k-mesh, which is shifted off Γ, lacks the crystal's symmetry. For 107 bulk crystals with that warning, the HSE06 gaps were within 0.1 eV of VASP's. Its effect on the slabs is untested.", "warnings": ["Nothing tests how far the two crystals would react in time, or whether this interface could be grown. Other faces, endings or oxygen contents can give very different values."], "caution": "Some of these results are doubtful; see the notes after them.", "substrate": {"formula": "AgScO2", "space_group": "R-3m", "lattice_lengths_A": [3.199, 3.199, 18.572], "face": "(0001)", "cells_in_the_ending": 2, "outer_planes_before_relaxing": "Ag, O₂ at 2.1 Å", "on_the_relaxed_bare_face": "each element's outermost atom lies at a depth of 0.0 Å for Ag, 1.4 Å for O and 2.4 Å for Sc", "hse06_gap_eV": 3.52, "r2scan_rvv10_gap_without_spin_orbit_coupling_eV": 2.52, "spin_orbit_coupling_included": true, "bare_ionisation_energy_eV": 4.56, "bare_electron_affinity_eV": 1.04}, "film": {"formula": "SiS2", "space_group": "Ibam", "lattice_lengths_A": [5.58, 9.494, 5.525], "face": "(100)", "cells_in_the_ending": 1, "outer_planes_before_relaxing": "S₂, Si₂ at 1.2 Å, S₂ at 2.3 Å, S₂ at 2.8 Å", "on_the_relaxed_bare_face": "each element's outermost atom lies at a depth of 0.0 Å for S and 1.2 Å for Si", "note": "The lattice lengths are the unstrained crystal's, and the bare levels the strained film's.", "hse06_gap_eV": 3.88, "r2scan_rvv10_gap_without_spin_orbit_coupling_eV": 3.13, "spin_orbit_coupling_included": false, "bare_ionisation_energy_eV": 6.88, "bare_electron_affinity_eV": 3.0}, "fit": "1 cell of SiS₂(100) on 6 of AgScO₂(0001), with [001] along [1-100], in 53.2 Å² and 114 atoms; the film is strained by +1.1% and +0.3% in the plane and −0.8% along its normal", "values": {"valence_offset_eV": -2.63, "conduction_offset_eV": -2.28, "work_of_separation_J_per_m2": 0.51, "shortest_distance_across_A": 2.36, "interface_dipole_eV": -0.31, "alignment": "staggered (type II), with the lower conduction edge in SiS₂ and the higher valence edge in AgScO₂"}, "standard_errors": {}, "definitions": {"valence_offset_eV": "The film's valence edge less the substrate's.", "conduction_offset_eV": "The film's conduction edge less the substrate's.", "work_of_separation_J_per_m2": "The energy to part the interface into two relaxed slabs, with the film still strained.", "shortest_distance_across_A": "The shortest distance between an atom of the substrate and one of the film.", "interface_dipole_eV": "How far joining raises the film's levels against the substrate's, from where a common vacuum level puts them."}, "search": ["the learned potential PET-MAD, with D3's dispersion, relaxed 32 placings, and has a work of separation of 0.62 J/m² for this one", "AgScO₂(0001) is made neutral by a partly filled outer plane, and ends, before relaxing and in 2 cells of its face, in Ag, O₂ at 2.1 Å", "SiS₂ ends, before relaxing and in one cell of its face, in S₂, Si₂ at 1.2 Å, S₂ at 2.3 Å, S₂ at 2.8 Å"], "other_endings": [], "bonding": "shortest distance across 2.36 Å (S–Ag, the film's atom first); contacts within 1.17 times their covalent radii and 0.7 Å of both atoms' shortest: S–Ag 5.6 per nm² at 2.36–2.45 Å", "structure": {"cell_A": [[-4.799, -2.771, 0.0], [4.799, -8.312, 0.0], [0.0, 0.0, 51.84]], "symbols": "Ag O O Sc Sc O O Ag Ag O O Sc Sc O O Ag Ag O O Sc Sc O O Ag Ag O O Sc Sc O O Ag Ag O O Sc Sc O O Ag Ag O O Sc Sc O O Ag Ag O O Sc Sc O O Ag Ag O O Sc Sc O O Ag Ag O O Sc Sc O O Ag S S Si Si S S S S Si Si S S S S Si Si S S S S Si Si S S S S Si Si S S S S Si Si S S S S Si Si S S", "substrate_atoms": 72, "positions_from_the_learned_potential_A": [[-1.5, -6.4, 6.76], [-0.01, -5.54, 8.23], [-3.19, -5.53, 8.15], [1.58, -4.62, 9.17], [-1.58, -4.6, 9.29], [-1.63, -6.48, 10.26], [0.02, -3.68, 10.24], [0.0, -3.69, 12.31], [-1.6, -6.47, 12.31], [-0.0, -3.69, 14.37], [-1.6, -6.47, 14.37], [1.6, -2.77, 15.4], [0.0, -5.54, 15.4], [-1.6, -4.62, 16.43], [1.6, -4.62, 16.43], [1.6, -4.62, 18.5], [-1.6, -4.62, 18.5], [1.6, -4.59, 20.55], [-1.61, -4.62, 20.57], [-1.64, -6.43, 21.65], [-0.01, -3.71, 21.61], [0.01, -5.59, 22.6], [1.56, -2.75, 22.64], [0.11, -7.25, 24.11], [-3.1, -3.63, 6.76], [-1.61, -2.77, 8.23], [0.01, -11.07, 8.15], [-0.02, -1.85, 9.17], [1.62, -10.14, 9.29], [-3.23, -3.71, 10.26], [3.22, -9.22, 10.24], [-1.6, -0.92, 12.31], [-3.2, -3.69, 12.31], [-1.6, -0.92, 14.37], [-3.2, -3.69, 14.37], [0.0, -0.0, 15.4], [-1.6, -2.77, 15.4], [-3.2, -1.85, 16.43], [0.0, -1.85, 16.43], [0.0, -1.85, 18.5], [-3.2, -1.85, 18.5], [0.02, -1.84, 20.55], [-3.19, -1.85, 20.54], [-3.18, -3.67, 21.63], [-1.59, -0.93, 21.54], [-1.57, -2.74, 22.59], [4.78, -8.29, 22.59], [0.0, -1.93, 24.07], [0.1, -9.17, 6.76], [1.59, -8.31, 8.23], [-1.59, -8.3, 8.15], [3.18, -7.39, 9.17], [0.02, -7.37, 9.29], [-0.03, -9.25, 10.26], [1.62, -6.45, 10.24], [1.6, -6.47, 12.31], [0.0, -9.24, 12.31], [1.6, -6.47, 14.37], [-0.0, -9.24, 14.37], [3.2, -5.54, 15.4], [1.6, -8.31, 15.4], [0.0, -7.39, 16.43], [3.2, -7.39, 16.43], [3.2, -7.39, 18.5], [0.0, -7.39, 18.5], [3.21, -7.37, 20.53], [-0.04, -7.38, 20.54], [0.03, -9.24, 21.54], [1.58, -6.44, 21.49], [1.61, -8.28, 22.56], [-1.59, -8.32, 22.63], [3.11, -7.17, 24.12], [1.51, -10.19, 45.07], [2.78, -6.84, 45.08], [2.14, -8.51, 43.92], [-0.26, -9.89, 43.92], [0.37, -8.2, 42.77], [3.91, -8.81, 42.77], [1.49, -4.63, 42.24], [-2.03, -4.07, 42.24], [-2.67, -5.73, 41.07], [-0.27, -4.35, 41.07], [0.37, -2.68, 39.91], [-0.9, -6.02, 39.91], [1.5, -10.18, 39.46], [2.76, -6.83, 39.46], [2.13, -8.51, 38.3], [-0.27, -9.9, 38.3], [0.36, -8.22, 37.14], [3.9, -8.8, 37.14], [1.5, -4.64, 36.69], [-2.04, -4.06, 36.7], [-2.67, -5.74, 35.54], [-0.27, -4.35, 35.53], [0.36, -2.68, 34.37], [-0.9, -6.03, 34.37], [1.5, -10.18, 33.93], [2.76, -6.83, 33.93], [2.13, -8.51, 32.77], [-0.27, -9.9, 32.77], [0.36, -8.22, 31.61], [3.9, -8.8, 31.61], [1.5, -4.64, 31.04], [-2.04, -4.04, 31.15], [-2.69, -5.68, 29.95], [-0.3, -4.3, 29.95], [0.33, -2.59, 28.81], [-0.96, -5.91, 28.72], [-3.11, -2.18, 28.11], [2.93, -7.1, 28.49], [2.2, -8.63, 27.22], [-0.18, -10.02, 27.2], [0.33, -8.14, 26.33], [3.87, -8.76, 25.83]], "relaxed_positions_A": [[-1.5, -6.4, 6.76], [-0.01, -5.54, 8.23], [-3.19, -5.53, 8.15], [1.58, -4.62, 9.17], [-1.58, -4.6, 9.29], [-1.63, -6.48, 10.26], [0.02, -3.68, 10.24], [0.0, -3.69, 12.31], [-1.6, -6.47, 12.31], [0.0, -3.69, 14.37], [-1.6, -6.47, 14.37], [1.6, -2.77, 15.4], [0.0, -5.54, 15.4], [-1.6, -4.62, 16.43], [1.6, -4.62, 16.43], [1.6, -4.62, 18.5], [-1.6, -4.62, 18.5], [1.59, -4.59, 20.57], [-1.62, -4.63, 20.59], [-1.65, -6.43, 21.65], [-0.02, -3.71, 21.62], [-0.0, -5.6, 22.64], [1.54, -2.75, 22.68], [0.03, -7.26, 24.12], [-3.1, -3.63, 6.76], [-1.61, -2.77, 8.23], [0.01, -11.07, 8.15], [-0.02, -1.85, 9.17], [1.62, -10.14, 9.29], [-3.23, -3.71, 10.26], [3.22, -9.22, 10.24], [-1.6, -0.92, 12.31], [-3.2, -3.69, 12.31], [-1.6, -0.92, 14.37], [-3.2, -3.69, 14.37], [0.0, 0.0, 15.4], [-1.6, -2.77, 15.4], [-3.2, -1.85, 16.43], [0.0, -1.85, 16.43], [0.0, -1.85, 18.5], [-3.2, -1.85, 18.5], [0.02, -1.85, 20.57], [-3.2, -1.86, 20.56], [-3.19, -3.68, 21.66], [-1.59, -0.94, 21.54], [-1.58, -2.74, 22.63], [4.77, -8.3, 22.62], [-0.05, -1.96, 24.13], [0.1, -9.17, 6.76], [1.59, -8.31, 8.23], [-1.59, -8.3, 8.15], [3.18, -7.39, 9.17], [0.02, -7.37, 9.29], [-0.03, -9.25, 10.26], [1.62, -6.45, 10.24], [1.6, -6.47, 12.31], [0.0, -9.24, 12.31], [1.6, -6.47, 14.37], [0.0, -9.24, 14.37], [3.2, -5.54, 15.4], [1.6, -8.31, 15.4], [0.0, -7.39, 16.43], [3.2, -7.39, 16.43], [3.2, -7.39, 18.5], [0.0, -7.39, 18.5], [3.2, -7.37, 20.55], [-0.05, -7.38, 20.56], [0.02, -9.24, 21.54], [1.57, -6.45, 21.49], [1.6, -8.28, 22.59], [-1.59, -8.33, 22.67], [3.12, -7.27, 24.1], [1.54, -10.23, 45.04], [2.8, -6.87, 45.05], [2.17, -8.55, 43.88], [-0.23, -9.93, 43.88], [0.39, -8.24, 42.74], [3.94, -8.85, 42.73], [1.52, -4.67, 42.21], [-2.0, -4.11, 42.21], [-2.64, -5.77, 41.04], [-0.24, -4.39, 41.04], [0.39, -2.71, 39.88], [-0.88, -6.06, 39.88], [1.52, -10.22, 39.43], [2.79, -6.87, 39.43], [2.15, -8.55, 38.27], [-0.25, -9.93, 38.27], [0.39, -8.26, 37.11], [3.92, -8.84, 37.11], [1.52, -4.68, 36.66], [-2.01, -4.1, 36.66], [-2.65, -5.78, 35.5], [-0.25, -4.39, 35.5], [0.39, -2.72, 34.34], [-0.88, -6.06, 34.34], [1.52, -10.22, 33.89], [2.79, -6.87, 33.9], [2.15, -8.55, 32.74], [-0.25, -9.93, 32.73], [0.39, -8.26, 31.58], [3.92, -8.84, 31.57], [1.5, -4.62, 31.11], [-2.02, -4.05, 31.15], [-2.66, -5.7, 29.97], [-0.27, -4.32, 29.97], [0.37, -2.65, 28.79], [-0.91, -5.97, 28.78], [-3.1, -2.09, 28.18], [2.95, -7.02, 28.48], [2.25, -8.59, 27.22], [-0.15, -9.97, 27.21], [0.39, -8.12, 26.3], [3.94, -8.75, 25.88]], "largest_force_eV_per_A": 0.015}, "notes_on_the_results": {"warnings": ["Alone, the slab of AgScO₂ has states deep in its gap, as a face that isn't fully reconstructed does. Its bare levels, the dipole and the work may therefore be far from a real surface's, and so may the line-up where the crystals hardly bond.", "The joined cell has rearranged, moving an atom of Ag in AgScO₂ by 1.9 Å, and another search could end elsewhere.", "Alone, the slab of AgScO₂ has rearranged, moving an atom of Ag by 1.8 Å. Its bare levels are that slab's, and the work is measured against it."]}, "run_times": ["structure search with the learned potential PET-MAD and D3 (114 atoms): 463 s on 16 vCPUs (AMD EPYC).", "r²SCAN+rVV10 potentials and edges of a bulk crystal in our DFT code, 2 runs (4 to 6 atoms): 4 to 5 s each on 16 vCPUs (AMD EPYC).", "HSE06 band edges of a bulk crystal in our DFT code, 2 runs (4 to 6 atoms): 7 to 9 s each on 16 vCPUs (AMD EPYC).", "r²SCAN+rVV10 relaxation of a slab in our DFT code, 3 runs (42 to 114 atoms): 47 to 168 s each on 16 vCPUs (AMD EPYC, Intel Xeon).", "r²SCAN+rVV10 single point of a slab in our DFT code, 3 runs (42 to 114 atoms): 11 to 83 s each on 16 vCPUs (AMD EPYC)."]}